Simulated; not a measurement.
{"property": "migration barrier, by several methods", "host": "Y2O3", "host_structure": "bixbyite", "defect": "vacancy of O", "charge": 2, "unpaired_electrons": 0, "definition": "One hop of an atom of O into the fully charged vacancy, over the third shortest distance between two sites of that element (in r²SCAN's perfect crystal, 3.12 Å), counted from the lower of its two ends. It had one elastic band, and no other path or form was sought, so it needn't be the barrier to long-range diffusion. That charge needn't be the stable one.", "in_every_method": "The structures are r²SCAN's, in fixed supercells on the host's r²SCAN lattice, and the other methods' values are at those. A method shares the doubts of those that it builds on. There is no zero-point, thermal or spin–orbit term, and the two functionals have no added dispersion term. The supercells have no spin polarisation. A charged cell has a uniform background, and no correction, which would nearly cancel in a barrier.", "check_against_measurements": "The measured barriers were in cubic halides, LiH, MgO and SrTiO₃, and all but one were under 1 eV, so they say little of other oxides, nitrides or higher charges, whose errors may be several times as large.", "methods": [{"method": "r²SCAN", "program": "dft", "how": "Plane-wave PAW DFT at 520 eV, in 320 sites. The structures were relaxed with Γ alone, and the value is from single points with one mean-value k-point.", "known_error": "It missed 18 measured barriers of vacancies in simple salts and oxides by 0.10 eV on average (at worst 0.34 too low).", "barrier_eV": 0.55, "energies_of_the_band's_images_as_relaxed_eV": [0.0, 0.13, 0.4, 0.56, 0.4, 0.13, 0.0]}, {"method": "HSE06", "program": "dft", "how": "r²SCAN's value, plus the change from r²SCAN to HSE06 in self-consistent single points, in 80 sites at 520 eV with 2×2×2 k-points.", "known_error": "It missed 18 measured barriers of vacancies in simple salts and oxides by 0.12 eV on average (at worst 0.38 too low).", "barrier_eV": 0.61}, {"method": "RPA+ on r²SCAN's orbitals", "program": "dft", "how": "r²SCAN's value, plus the change from r²SCAN to exact exchange with random-phase correlation and a local short-range correction, evaluated once on r²SCAN's orbitals. That is for the whole cell of 80 sites at 500 eV, without the cores' correlation, at the one k-point (½, ½, 0).", "known_error": "It missed 18 measured barriers of vacancies in simple salts and oxides by 0.09 eV on average (at worst 0.33 too low). Another k-point moved its change by up to 0.24 eV in a test with a small gap, and by 0.03 or less in four others.", "barrier_eV": 0.54, "each_run_with_its_scf": ["15.5 minutes on 32 vCPUs, with 18 GiB", "16.7 minutes on 32 vCPUs, with 18 GiB"]}, {"method": "RPA+ on HSE06's orbitals", "program": "dft", "how": "HSE06's value, plus the change from HSE06 to exact exchange with random-phase correlation and a local short-range correction, evaluated once on HSE06's orbitals. That is for the whole cell of 80 sites at 500 eV, without the cores' correlation, at the one k-point (½, ½, 0).", "known_error": "It missed 18 measured barriers of vacancies in simple salts and oxides by 0.09 eV on average (at worst 0.34 too low). Other k-points moved its change by up to 0.05 eV in five hops in Si and Ge.", "barrier_eV": 0.55, "each_run_with_its_scf": ["17.4 minutes on 32 vCPUs, with 21 GiB", "18.8 minutes on 32 vCPUs, with 21 GiB"]}, {"method": "CCSD(T) embedded in RPA+", "program": "dft", "how": "The value in RPA+ on HSE06's orbitals, plus the change when coupled cluster with singles, doubles and perturbative triples replaces it for 56 electrons on and around 1 O and 6 Y, in the same cell and at the same k-point. It keeps about 8 to 11 virtual natural orbitals for each occupied one, with an MP2 correction for more. The rest of the crystal stays in RPA+.", "known_error": "It missed 18 measured barriers of vacancies in simple salts and oxides by 0.09 eV on average (at worst 0.34 too low). A larger region or more virtual orbitals moved it by up to 0.03 eV in five simple closed-shell hops.", "barrier_eV": 0.58, "each_run_with_its_scf_and_rpa": ["43.3 minutes on 32 vCPUs, with 32 GiB", "41.4 minutes on 32 vCPUs, with 32 GiB"]}], "warnings_in_those_runs": {"correlation_precision": "With these settings, the correlated method runs partly below double precision."}, "structures": {"about": "r²SCAN's places in the smaller cell, in Å, of the atoms near the change, at the minimum and then at the saddle, where like atoms are paired by nearness. A star marks CCSD(T)'s region.", "unit_cell_ang": [[-5.305, 5.305, 5.305], [5.305, -5.305, 5.305], [5.305, 5.305, -5.305]], "supercell_ang": [[0.0, 10.609, 0.0], [10.609, 0.0, 0.0], [0.0, 0.0, -10.609]], "atoms": ["O* 0.00 0.00 0.00 → 0.38 1.02 -0.96", "Y* -1.78 0.93 -0.84 → -1.75 1.04 -0.95", "Y* 1.37 0.73 1.73 → 1.43 0.79 1.74", "Y* 1.37 -1.62 -0.95 → 1.39 -1.57 -1.08", "Y* -1.30 -1.63 1.38 → -1.37 -1.74 1.47", "Y* 1.50 3.86 -0.86 → 1.40 3.67 -0.80", "Y* 1.53 1.29 -3.79 → 1.43 1.29 -3.62", "O 2.84 -0.54 0.43 → 2.74 -0.55 0.42", "O 2.41 -0.25 -2.45 → 2.52 -0.27 -2.53", "O 2.40 2.36 0.55 → 2.52 2.36 0.64", "O -2.93 -0.24 0.56 → -2.75 -0.25 0.57", "O -0.14 -0.55 2.95 → -0.12 -0.51 2.84", "O 0.31 -2.97 0.56 → 0.31 -2.85 0.52", "O 2.66 2.62 -2.34 → 2.74 2.64 -2.30", "Y 3.65 1.04 -0.94 → 3.66 1.04 -0.94"]}, "run_times": ["r²SCAN relaxation of the crystal, in the DFT code (40 atoms): 29 s on 16 vCPUs (AMD EPYC).", "r²SCAN relaxation, in the DFT code, 4 runs (79 to 319 atoms): 13 to 88 s each on 16 vCPUs (AMD EPYC).", "r²SCAN elastic band, in the DFT code, 2 runs (79 to 319 atoms): 37 to 231 s each on 32 vCPUs (AMD EPYC).", "r²SCAN single point, in the DFT code, 4 runs (79 to 319 atoms): 19 to 110 s each on 16 vCPUs (AMD EPYC).", "HSE06 single point, in the DFT code, 2 runs (79 atoms): 105 to 106 s each on 16 vCPUs (AMD EPYC).", "RPA+ single point on r²SCAN's orbitals, in the DFT code, 2 runs (79 atoms): 931 to 1,004 s each on 32 vCPUs (AMD EPYC).", "RPA+ single point on HSE06's orbitals, in the DFT code, 2 runs (79 atoms): 1,049 to 1,130 s each on 32 vCPUs (AMD EPYC).", "CCSD(T) within RPA+ single point on HSE06's orbitals, in the DFT code, 2 runs (79 atoms): 2,484 to 2,599 s each on 32 vCPUs (AMD EPYC)."]}